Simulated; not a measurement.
{"formula": "Zr2PTe", "space_group": "P6_3/mmc", "property": "plasma frequency and Fermi velocity", "method": {"name": "r²SCAN", "program": "The DFT code and BoltzTraP2 26.3.1", "known_error": "In our tests on 28 metals, its plasma frequencies missed the measured ones by 13% in the median and were mostly too high, most of all in the magnets Fe and FeSn, at 1.7 and 2.6 times the measured."}, "notes": ["BoltzTraP2 interpolated the bands from 244 irreducible k-points. The sums over the Fermi surface are at 300 K, without spin–orbit coupling. The plasma frequency is Drude's, unscreened. All electrons are taken to have one mean free path λ, which isn't calculated. Correlations that make electrons heavier are left out."], "values": {"plasma_frequency_eV": 3.99, "rms_fermi_velocity_1e5_m_per_s": 5.92, "resistivity_times_mean_free_path_1e-16_ohm_m2": 18.6, "lowest_plasma_frequency_eV": 2.85, "highest_plasma_frequency_eV": 4.46, "resistivity_times_mean_free_path_along_best_axis_1e-16_ohm_m2": 15.1, "resistivity_times_mean_free_path_along_worst_axis_1e-16_ohm_m2": 34.1}, "structure": {"cell": {"a": 3.901, "c": 13.12}, "sites": [["Zr", "4f", "1/3", "2/3", 0.5964], ["P", "2a", 0, 0, 0], ["Te", "2c", "1/3", "2/3", 0.25]], "relaxed_in": "r²SCAN", "starting_structure": "a guess, made by putting other elements into another crystal's structure, and relaxing or resizing it with learned potentials"}, "ground_state": {"method": "r²SCAN", "program": "dft", "energy_above_hull_meV_per_atom": 0, "magnetic_order": "none"}, "notes_on_the_results": {"notes": ["The plasma frequency is 4.46 eV in the ab plane and 2.85 along c, with a root mean square of 3.99. On their own k-mesh, these sums have 0.38 states per eV and atom at the Fermi level.", "The resistivity times λ is 15.1 × 10⁻¹⁶ Ω m² in the ab plane and 34.1 along c, with a harmonic mean of 18.6."]}, "run_times": {"this_property": ["r²SCAN single point with band energies, 2 runs (8 atoms, 300 k-points): 14 s (bands at 57 k-points) and 17 s (bands at 99 k-points) on 4 vCPUs (AMD EPYC).", "r²SCAN single point with band energies, 3 runs (8 atoms, 300 k-points): from 8 s (bands at 244 k-points) to 12 s (bands at 320 k-points) on 16 vCPUs (AMD EPYC), summing to 30 s.", "BoltzTraP2, band interpolation and Boltzmann transport, 3 runs (8 atoms): from 4 s (6 bands, 244 irreducible k-points) to 6 s (7 bands, 57 irreducible k-points) on 4 vCPUs (AMD EPYC), summing to 15 s.", "Together these used 11 vCPU-minutes."]}}